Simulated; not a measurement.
{"formula": "Mg4B6O12S", "space_group": "I-43m", "property": "orbital make-up of the electronic states", "method": {"name": "r²SCAN, with Löwdin's projections of the states", "program": "our DFT code", "known_error": "In our tests on 61 crystals, our DFT code and VASP agreed within 0.05 eV on a centre and 1 point on a share nine times in ten, but another choice of orbitals often changes a share by 10 to 60% of itself, and typically moves a centre by 0.1 eV, or by 0.3 for an early metal's d and 0.7 for a metal's p."}, "notes": ["Our DFT code projects the states on free atoms' orbitals, made orthogonal by Löwdin's method, and our own script averages over energy, so counts and shares are approximate.", "A shell's centre is the mean energy of the middle 80% of its filled states, over all its element's atoms, and its marks are the means around their 10% and 90% points. Its count includes its share of the bonds, so a formally empty shell has one too.", "What a shell has below the lowest energy that is counted, as in the 2s bands of N, O and F, is left out, so its count can be short.", "Energies are from the valence-band top, and states are counted down to −12 eV. A shell may have gaps between its marks, so its centre is a mean and needn't be a level. Weight in a distant band can pull a mark far out, and the centre too.", "The shares of the highest filled and the lowest empty state are means over any states that are degenerate with them. Those within 0.3 eV can differ, since a flatter band nearby can outweigh that state.", "The remaining notes are on the crystal's structure and ground state.", "The gap in r²SCAN is typically 20 to 30% too narrow, by our tests."], "caution": "Some of these results are doubtful; see the notes after them.", "structure": {"cell": {"a": 7.682}, "sites": [["Mg", "8c", 0.1803, 0.1803, 0.1803], ["B", "12d", 0.25, 0.5, 0], ["O", "24g", 0.1451, 0.1451, 0.4303], ["S", "2a", 0, 0, 0]], "relaxed_in": "r²SCAN", "starting_structure": "a guess, made by putting other elements into another crystal's structure, and relaxing or resizing it with learned potentials"}, "values": {"filled_shells": {"B 2p": {"electrons_per_atom": 1.1, "centre_eV": -5.6, "lower_mark_eV": -7.7, "upper_mark_eV": -2.5}, "O 2p": {"electrons_per_atom": 5.1, "centre_eV": -2.98, "lower_mark_eV": -7.3, "upper_mark_eV": -0.5}, "S 3p": {"electrons_per_atom": 5.5, "centre_eV": -0.46, "lower_mark_eV": -1.7, "upper_mark_eV": -0.1}}, "shares_within_0.3_eV_of_the_valence_band_top_percent": {"O 2p": 50, "S 3p": 46, "the rest": 4}, "shares_within_0.3_eV_of_the_conduction_band_bottom_percent": {"O 2p": 4, "B 2p": 1, "the rest": 95}, "shares_of_the_highest_filled_state_percent": {"O 2p": 49, "S 3p": 48, "the rest": 3}, "shares_of_the_lowest_empty_state_percent": {"O 2p": 3, "the rest": 97}}, "ground_state": {"method": "r²SCAN", "program": "our DFT code", "energy_above_hull_meV_per_atom": 0, "magnetic_order": "none"}, "notes_on_the_results": {"notes": ["The rest of the states lies in shells that aren't named, such as most elements' outer s, or in no orbital, as between the atoms. At the conduction-band bottom it is so large that the named shells are a poor description. Most metals' empty p shells aren't projected on, so their neighbours' counts and shares take in part of that weight."]}, "run_times": {"this_property": ["Our DFT code, r²SCAN single point with density of states (23 atoms, 5×5×5 k-mesh, 10×10×10 k-mesh for the density of states): 23 s on 16 vCPUs (Intel Xeon)."]}}